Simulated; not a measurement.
{"formula": "SrZrPd6", "space_group": "P4/mmm", "property": "Bader charges", "method": {"name": "r²SCAN, with Bader's analysis of the density", "program": "our DFT code", "known_error": "In our tests on over 100 crystals, our DFT code's and VASP's mean charges of an element differed by 0.01 e in the median, and by about 0.3 e at most, in perchlorates, where our DFT code's match a calculation with all the electrons."}, "notes": ["Sites are numbered by element in the order of the structure's list, and are given only where an element's atoms differ by 0.05 e or more.", "A Bader charge is not an oxidation state: in a salt it's usually smaller, and in an alloy it also counts how the atoms share the space.", "Our own script averages the atoms' charges, and gives any maximum of the density on a bond between two like atoms of a non-metal or metalloid to those atoms.", "Electrons between the atoms, as in an electride, count as an atom's unless the density has a maximum there."], "values": {"mean_charges_e": {"Sr": 1.27, "Zr": 1.83, "Pd": -0.52}, "charges_of_unlike_sites_e": {"Pd1": -0.54, "Pd2": -0.47, "Pd3": -0.52}, "mean_basin_volumes_Å3": {"Sr": 15.1, "Zr": 12.5, "Pd": 18.4}}, "structure": {"cell": {"a": 4.1, "c": 8.222}, "sites": [["Sr", "1a", 0, 0, 0], ["Zr", "1b", 0, 0, 0.5], ["Pd", "1c", 0.5, 0.5, 0], ["Pd", "1d", 0.5, 0.5, 0.5], ["Pd", "4i", 0, 0.5, 0.2709]], "relaxed_in": "r²SCAN", "starting_structure": "a guess, made by putting other elements into a known structure and scaling its cell"}, "ground_state": {"method": "r²SCAN", "program": "our DFT code", "energy_above_hull_meV_per_atom": 55, "magnetic_order": "none"}, "run_times": {"this_property": ["Our DFT code, r²SCAN single point with Bader charges (8 atoms, 648 k-points): 17 s on 4 vCPUs (AMD EPYC)."]}}